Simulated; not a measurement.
{"series": "Wet etching by NH₂O⁻, with 3 further water molecules: Si–OH, with OH or OSiH₃ on the centre", "what_changes": "the number of OSiH₃ groups on the centre", "about": "These values are gathered from the members' own records, and the series may have further members that aren't given here. A pair of members is compared in the methods that have both. The methods disagree on it if two put it in opposite orders, each by more than any stated margin, and it's otherwise too close to tell if one is within that margin. Signs are counted likewise. A percentage is null where the mean size is within the margin. Agreement between methods doesn't show that they're right.", "quantities": [{"quantity": "the free-energy barrier at 25 °C, in kJ/mol, as the largest rise from the separate reactants, their complex or an intermediate", "methods_and_checks": ["Each cluster is a free molecule, whose name gives the bond that breaks after a dash, or as atoms 1 and 2 of its SMILES, and one step's rate isn't a film's etch rate. The functionals' values are def2-TZVPD single points by PySCF 2.15.1, in SMD water unless another continuum is named, on B3LYP-D4's structures, which a learned potential proposed, and with B3LYP-D4's vibrations. Any CCSD(T) is Psi4 1.11's DLPNO, with MP2's correction to the basis limit and ωB97M-V's solvation. The separate reactants are the cluster alone, and the etchant with its waters, each at 1 mol/L but for water, which is pure. Every method's barrier is along the path whose top is the lowest found by ωB97M-V, though it may start from a minimum beside that path, and every method's highest free energy is on that same path, which needn't be the lowest by the other methods. These calculations missed their check against measurements. ωB97M-V's barriers are 13 kJ/mol (17%) off on average for molecules in water, and order 49 of 53 clearly different pairs rightly, but its differences are about as far off as the measured ones are large. Against films' etch rates it's 27 kJ/mol (30%) off for Si, Ge and their compounds, and 44 (54%) too low for metals' oxides. It orders only 24 of 35 clear pairs of films rightly, and wrongly makes nitride faster than silica in dilute HF, and Ge slower than Si in H₂O₂."], "members": [{"member": "Si(OH)₃–OH", "note": "Associative.", "ωB97M-V": 70.2, "PBE0-D3(BJ)": 81.5, "r²SCAN-D4": 72.9, "LC-ωPBE-D3(BJ)": 78.5, "CCSD(T)": 74.9, "ωB97M-V in C-PCM": 70.1}, {"member": "Si(OSiH₃)₃–OH", "note": "Associative.", "ωB97M-V": 83.3, "PBE0-D3(BJ)": 98.7, "r²SCAN-D4": 87.0, "LC-ωPBE-D3(BJ)": 91.6, "ωB97M-V in C-PCM": 87.2}], "agreement": {"margin": 4.0, "all methods": {"on_each_member's_sign": {"agree": 2, "disagree": 0}, "on_each_pair's_order": {"agree": 1, "disagree": 0}}, "PBE0-D3(BJ) against ωB97M-V": {"on_each_member's_sign": {"agree": 2, "disagree": 0}, "on_each_pair's_order": {"agree": 1, "disagree": 0}, "mean_difference": 13.4, "mean_absolute_difference_as_percent_of_the_mean_size": 17.4, "mean_absolute_difference_in_changes_between_members_as_percent_of_their_mean_size": 31.3}, "r²SCAN-D4 against ωB97M-V": {"on_each_member's_sign": {"agree": 2, "disagree": 0}, "on_each_pair's_order": {"agree": 1, "disagree": 0}, "mean_difference": 3.2, "mean_absolute_difference_as_percent_of_the_mean_size": 4.2, "mean_absolute_difference_in_changes_between_members_as_percent_of_their_mean_size": 7.6}, "LC-ωPBE-D3(BJ) against ωB97M-V": {"on_each_member's_sign": {"agree": 2, "disagree": 0}, "on_each_pair's_order": {"agree": 1, "disagree": 0}, "mean_difference": 8.3, "mean_absolute_difference_as_percent_of_the_mean_size": 10.8, "mean_absolute_difference_in_changes_between_members_as_percent_of_their_mean_size": 0.0}, "ωB97M-V in C-PCM against ωB97M-V": {"on_each_member's_sign": {"agree": 2, "disagree": 0}, "on_each_pair's_order": {"agree": 1, "disagree": 0}, "mean_difference": 1.9, "mean_absolute_difference_as_percent_of_the_mean_size": 2.6, "mean_absolute_difference_in_changes_between_members_as_percent_of_their_mean_size": 30.5}}}, {"quantity": "the path's highest free energy above the separate reactants at 25 °C, in kJ/mol", "methods_and_checks": ["Each cluster is a free molecule, whose name gives the bond that breaks after a dash, or as atoms 1 and 2 of its SMILES, and one step's rate isn't a film's etch rate. The functionals' values are def2-TZVPD single points by PySCF 2.15.1, in SMD water unless another continuum is named, on B3LYP-D4's structures, which a learned potential proposed, and with B3LYP-D4's vibrations. Any CCSD(T) is Psi4 1.11's DLPNO, with MP2's correction to the basis limit and ωB97M-V's solvation. The separate reactants are the cluster alone, and the etchant with its waters, each at 1 mol/L but for water, which is pure. Every method's barrier is along the path whose top is the lowest found by ωB97M-V, though it may start from a minimum beside that path, and every method's highest free energy is on that same path, which needn't be the lowest by the other methods. These calculations missed their check against measurements. ωB97M-V's barriers are 13 kJ/mol (17%) off on average for molecules in water, and order 49 of 53 clearly different pairs rightly, but its differences are about as far off as the measured ones are large. Against films' etch rates it's 27 kJ/mol (30%) off for Si, Ge and their compounds, and 44 (54%) too low for metals' oxides. It orders only 24 of 35 clear pairs of films rightly, and wrongly makes nitride faster than silica in dilute HF, and Ge slower than Si in H₂O₂."], "members": [{"member": "Si(OH)₃–OH", "ωB97M-V": 48.3, "PBE0-D3(BJ)": 54.6, "r²SCAN-D4": 46.5, "LC-ωPBE-D3(BJ)": 58.1, "CCSD(T)": 53.7, "ωB97M-V in C-PCM": 41.4}, {"member": "Si(OSiH₃)₃–OH", "ωB97M-V": 60.4, "PBE0-D3(BJ)": 75.1, "r²SCAN-D4": 63.4, "LC-ωPBE-D3(BJ)": 70.9, "ωB97M-V in C-PCM": 62.3}], "agreement": {"margin": 4.0, "all methods": {"on_each_member's_sign": {"agree": 2, "disagree": 0}, "on_each_pair's_order": {"agree": 1, "disagree": 0}}, "PBE0-D3(BJ) against ωB97M-V": {"on_each_member's_sign": {"agree": 2, "disagree": 0}, "on_each_pair's_order": {"agree": 1, "disagree": 0}, "mean_difference": 10.5, "mean_absolute_difference_as_percent_of_the_mean_size": 19.3, "mean_absolute_difference_in_changes_between_members_as_percent_of_their_mean_size": 69.4}, "r²SCAN-D4 against ωB97M-V": {"on_each_member's_sign": {"agree": 2, "disagree": 0}, "on_each_pair's_order": {"agree": 1, "disagree": 0}, "mean_difference": 0.6, "mean_absolute_difference_as_percent_of_the_mean_size": 4.4, "mean_absolute_difference_in_changes_between_members_as_percent_of_their_mean_size": 39.7}, "LC-ωPBE-D3(BJ) against ωB97M-V": {"on_each_member's_sign": {"agree": 2, "disagree": 0}, "on_each_pair's_order": {"agree": 1, "disagree": 0}, "mean_difference": 10.2, "mean_absolute_difference_as_percent_of_the_mean_size": 18.7, "mean_absolute_difference_in_changes_between_members_as_percent_of_their_mean_size": 5.8}, "ωB97M-V in C-PCM against ωB97M-V": {"on_each_member's_sign": {"agree": 2, "disagree": 0}, "on_each_pair's_order": {"agree": 1, "disagree": 0}, "mean_difference": -2.5, "mean_absolute_difference_as_percent_of_the_mean_size": 8.1, "mean_absolute_difference_in_changes_between_members_as_percent_of_their_mean_size": 72.7}}}]}